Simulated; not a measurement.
{"formula": "Ca5In2Ge", "space_group": "I4/mcm", "property": "Bader charges", "method": {"name": "r²SCAN, with Bader's analysis of the density", "program": "our DFT code", "known_error": "In our tests on over 100 crystals, our DFT code's and VASP's mean charges of an element differed by 0.01 e in the median, and by about 0.3 e at most, in perchlorates, where our DFT code's match a calculation with all the electrons."}, "notes": ["A Bader charge is not an oxidation state: in a salt it's usually smaller, and in an alloy it also counts how the atoms share the space.", "Our own script averages the atoms' charges, and gives any maximum of the density on a bond between two like atoms of a non-metal or metalloid to those atoms.", "Electrons between the atoms, as in an electride, count as an atom's unless the density has a maximum there."], "caution": "The crystal's structure or ground state is in some doubt; see the notes after the results.", "values": {"mean_charges_e": {"Ca": 1.3, "In": -1.93, "Ge": -2.62}, "mean_basin_volumes_Å3": {"Ca": 17.7, "In": 49.5, "Ge": 60.7}}, "structure": {"cell": {"a": 8.163, "c": 14.897}, "sites": [["Ca", "4c", 0, 0, 0], ["Ca", "16l", 0.176, 0.676, 0.1483], ["In", "8h", 0.3783, 0.8783, 0], ["Ge", "4a", 0, 0, 0.25]], "relaxed_in": "r²SCAN", "starting_structure": "a guess, made by putting other elements into a known structure and scaling its cell"}, "ground_state": {"method": "r²SCAN", "program": "our DFT code", "energy_above_hull_meV_per_atom": 116, "magnetic_order": "antiferromagnetic", "kind_of_order_is_decided_in_this_method": false}, "notes_on_the_results": {"notes": ["The remaining notes are on the crystal's structure and ground state.", "The magnetic order is undecided, since the lowest states are too close to rank with confidence. Only some starts reach its moments, and DFT often gives such a metal moments that the real one lacks, so this one's may not be real."]}, "run_times": {"this_property": ["Our DFT code, r²SCAN single point with Bader charges (32 atoms, 100 k-points, spin-polarised): 1.8 min on 16 vCPUs (AMD EPYC)."]}}